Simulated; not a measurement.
{"formula": "HgZrF5", "space_group": "P2_1/c", "property": "orbital make-up of the electronic states", "method": {"name": "r²SCAN, with Löwdin's projections of the states", "program": "our DFT code", "known_error": "In our tests on 61 crystals, our DFT code and VASP agreed within 0.05 eV on a centre and 1 point on a share nine times in ten, but another choice of orbitals often changes a share by 10 to 60% of itself, and typically moves a centre by 0.1 eV, or by 0.3 for an early metal's d and 0.7 for a metal's p."}, "notes": ["Our DFT code projects the states on free atoms' orbitals, made orthogonal by Löwdin's method, and our own script averages over energy, so counts and shares are approximate.", "A shell's centre is the mean energy of the middle 80% of its filled states, over all its element's atoms, and its marks are the means around their 10% and 90% points. Its count includes its share of the bonds, so a formally empty shell has one too.", "What a shell has below the lowest energy that is counted, as in the 2s bands of N, O and F, is left out, so its count can be short.", "Energies are from the valence-band top, and states are counted down to −12 eV, or −17 for Hg 5d. A shell may have gaps between its marks, so its centre is a mean and needn't be a level. Weight in a distant band can pull a mark far out, and the centre too.", "The shares of the highest filled and the lowest empty state are means over any states that are degenerate with them. Those within 0.3 eV can differ, since a flatter band nearby can outweigh that state.", "These states are calculated without spin–orbit coupling, which would split Hg 5d.", "The remaining notes are on the crystal's structure and ground state.", "The gap of a halide in r²SCAN is typically 25 to 35% too narrow, by our tests."], "caution": "Some of these results are doubtful; see the notes after them.", "values": {"filled_shells": {"Hg 5d": {"electrons_per_atom": 9.9, "centre_eV": -4.46, "lower_mark_eV": -5.9, "upper_mark_eV": -2.9}, "Zr 4d": {"electrons_per_atom": 1.4, "centre_eV": -4.65, "lower_mark_eV": -5.6, "upper_mark_eV": -2.9}, "F 2p": {"electrons_per_atom": 5.6, "centre_eV": -3.32, "lower_mark_eV": -5.2, "upper_mark_eV": -1.9}}, "shares_within_0.3_eV_of_the_valence_band_top_percent": {"F 2p": 27, "Hg 5d": 3, "Zr 4d": 1, "the rest": 69}, "shares_within_0.3_eV_of_the_conduction_band_bottom_percent": {"F 2p": 10, "Zr 4d": 7, "Hg 5d": 4, "the rest": 79}, "shares_of_the_highest_filled_state_percent": {"F 2p": 30, "Hg 5d": 3, "the rest": 67}, "shares_of_the_lowest_empty_state_percent": {"F 2p": 8, "Zr 4d": 7, "Hg 5d": 4, "the rest": 81}}, "structure": {"cell": {"a": 6.789, "b": 7.822, "c": 7.921, "beta": 102.74}, "sites": [["Hg", "4e", 0.0646, 0.0976, 0.3977], ["Zr", "4e", 0.4864, 0.657, 0.6623], ["F", "4e", 0.2026, 0.6678, 0.6938], ["F", "4e", 0.2149, 0.2427, 0.7428], ["F", "4e", 0.3195, 0.4998, 0.4665], ["F", "4e", 0.453, 0.5694, 0.2018], ["F", "4e", 0.4838, 0.2095, 0.5577]], "relaxed_in": "r²SCAN", "starting_structure": "a guess, made by putting other elements into another crystal's structure, and relaxing or resizing it with learned potentials"}, "ground_state": {"method": "r²SCAN", "program": "our DFT code", "energy_above_hull_meV_per_atom": 2, "magnetic_order": "none"}, "notes_on_the_results": {"notes": ["The rest of the states lies in shells that aren't named, such as most elements' outer s, or in no orbital, as between the atoms. At the valence-band top and conduction-band bottom it is so large that the named shells are a poor description. Most metals' empty p shells aren't projected on, so their neighbours' counts and shares take in part of that weight."]}, "run_times": {"this_property": ["Our DFT code, r²SCAN single point with density of states (28 atoms, 4×4×4 k-mesh, 441-point k-mesh for the density of states): 82 s on 16 vCPUs (Intel Xeon)."]}}